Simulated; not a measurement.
{"series": "N replaced by O (3/4 for each (1×1) cell), on bare (100) faces of the class: metallic nitride", "what_changes": "the material, and with it the slab's cell and thickness", "about": "These values are gathered from the members' own records, and the series may have further members that aren't given here. A pair of members is compared in the methods that have both. The methods disagree on it if two put it in opposite orders, each by more than any stated margin, and it's otherwise too close to tell if one is within that margin. Signs are counted likewise. A percentage is null where the mean size is within the margin. Agreement between methods doesn't show that they're right.", "quantities": [{"quantity": "the mean energy of N(surface) + H₂O(g) + 1/2 H₂(g) → O(surface) + NH₃(g), in eV", "methods_and_checks": [{"for": ["bare HfN(100), at 7.4 per nm²", "bare NbN(100), at 7.7 per nm²", "bare TiN(100), at 8.4 per nm²", "bare VN(100), at 9.0 per nm²", "bare ZrN(100), at 7.2 per nm²"], "about": "r²SCAN+rVV10, on the lowest structures that a search on learned potentials and DFT's relaxations found. A mean or a change counts from the starting surface. RPBE and rev-vdW-DF2 are single points on the r²SCAN+rVV10 structures and lattice, and of those only rev-vdW-DF2 has dispersion. The cell keeps the untreated lattice, so a modified layer can be strained. Energies have no zero-point, thermal or spin–orbit terms, and none is a barrier. These values haven't been checked against measurements."}, {"for": ["bare cubic TaN(100), at 7.8 per nm²"], "about": "r²SCAN+rVV10, on the lowest structures that a search on learned potentials and DFT's relaxations found. A mean or a change counts from the starting surface. RPBE and rev-vdW-DF2 are single points on the r²SCAN+rVV10 structures and lattice, and of those only rev-vdW-DF2 has dispersion. The cell keeps the untreated lattice, so a modified layer can be strained. Energies have no zero-point, thermal or spin–orbit terms, and none is a barrier. These values haven't been checked against measurements. "}], "members": [{"member": "bare HfN(100), at 7.4 per nm²", "note": "Back bonds broken in the cell, besides those of the atoms that were exchanged: 6. Added atoms that lie beneath a neighbour: 0. Atoms other than H, N, O, S and halogens that lie over 1.2 Å from the starting places that they best match: 4 Hf (up to 2.0 Å). Its own record lists a doubt.", "r²SCAN+rVV10": -0.18, "RPBE": -0.34, "rev-vdW-DF2": 0.03}, {"member": "bare NbN(100), at 7.7 per nm²", "note": "Back bonds broken in the cell, besides those of the atoms that were exchanged: 2. Added atoms that lie beneath a neighbour: 0. Atoms other than H, N, O, S and halogens that lie over 1.2 Å from the starting places that they best match: 1 Nb (up to 3.3 Å; 1 lifted by over 1.5 Å, and at most 2.1).", "r²SCAN+rVV10": -0.56, "RPBE": -0.65, "rev-vdW-DF2": -0.37}, {"member": "bare TiN(100), at 8.4 per nm²", "note": "The added atoms lie on the surface, and break none of its back bonds.", "r²SCAN+rVV10": -0.29, "RPBE": -0.22, "rev-vdW-DF2": -0.28}, {"member": "bare VN(100), at 9.0 per nm²", "note": "The added atoms lie on the surface, and break none of its back bonds. Its own record lists a doubt.", "r²SCAN+rVV10": -0.54, "RPBE": 0.03, "rev-vdW-DF2": 0.07}, {"member": "bare ZrN(100), at 7.2 per nm²", "note": "The added atoms lie on the surface, and break none of its back bonds.", "r²SCAN+rVV10": -0.14, "RPBE": -0.1, "rev-vdW-DF2": -0.07}, {"member": "bare cubic TaN(100), at 7.8 per nm²", "note": "Back bonds broken in the cell, besides those of the atoms that were exchanged: 16. Added atoms that lie beneath a neighbour: 0. Atoms other than H, N, O, S and halogens that lie over 1.2 Å from the starting places that they best match: 4 Ta (up to 1.9 Å). New bonds among the surface's own atoms: 6 Ta–N. These changes count from a shifted, turned or mirrored copy of the starting surface, which is nearer to this structure. Its own record lists a doubt.", "RPBE": -1.31, "rev-vdW-DF2": -0.84}]}, {"quantity": "the change of the work function, in eV", "methods_and_checks": [{"for": ["bare HfN(100), at 7.4 per nm²", "bare NbN(100), at 7.7 per nm²"], "about": "r²SCAN+rVV10, on the lowest structures that a search on learned potentials and DFT's relaxations found. A mean or a change counts from the starting surface. RPBE and rev-vdW-DF2 are single points on the r²SCAN+rVV10 structures and lattice, and of those only rev-vdW-DF2 has dispersion. The cell keeps the untreated lattice, so a modified layer can be strained. Energies have no zero-point, thermal or spin–orbit terms, and none is a barrier. These values haven't been checked against measurements. A rebuilt layer's shift of levels depends on the structure that its search ended in, which all the methods share. In 76 such layers a second search moved it by a mean 22% (0.24 eV) in r²SCAN+rVV10, and by up to 2 eV, with a change of sign. It moved 78 plain overlayers' shifts by a mean 4%, and seven of those by 0.05 to 0.5 eV."}, {"for": ["bare TiN(100), at 8.4 per nm²", "bare VN(100), at 9.0 per nm²", "bare ZrN(100), at 7.2 per nm²"], "about": "r²SCAN+rVV10, on the lowest structures that a search on learned potentials and DFT's relaxations found. A mean or a change counts from the starting surface. RPBE and rev-vdW-DF2 are single points on the r²SCAN+rVV10 structures and lattice, and of those only rev-vdW-DF2 has dispersion. The cell keeps the untreated lattice, so a modified layer can be strained. Energies have no zero-point, thermal or spin–orbit terms, and none is a barrier. These values haven't been checked against measurements."}, {"for": ["bare cubic TaN(100), at 7.8 per nm²"], "about": "r²SCAN+rVV10, on the lowest structures that a search on learned potentials and DFT's relaxations found. A mean or a change counts from the starting surface. RPBE and rev-vdW-DF2 are single points on the r²SCAN+rVV10 structures and lattice, and of those only rev-vdW-DF2 has dispersion. The cell keeps the untreated lattice, so a modified layer can be strained. Energies have no zero-point, thermal or spin–orbit terms, and none is a barrier. These values haven't been checked against measurements. A rebuilt layer's shift of levels depends on the structure that its search ended in, which all the methods share. In 76 such layers a second search moved it by a mean 22% (0.24 eV) in r²SCAN+rVV10, and by up to 2 eV, with a change of sign. It moved 78 plain overlayers' shifts by a mean 4%, and seven of those by 0.05 to 0.5 eV."}], "members": [{"member": "bare HfN(100), at 7.4 per nm²", "note": "Its own record lists a doubt.", "r²SCAN+rVV10": 1.31, "RPBE": 1.34, "rev-vdW-DF2": 1.2}, {"member": "bare NbN(100), at 7.7 per nm²", "r²SCAN+rVV10": 0.68, "RPBE": 0.7, "rev-vdW-DF2": 0.6}, {"member": "bare TiN(100), at 8.4 per nm²", "r²SCAN+rVV10": -0.37, "RPBE": -0.44, "rev-vdW-DF2": -0.35}, {"member": "bare VN(100), at 9.0 per nm²", "note": "Its own record lists a doubt.", "r²SCAN+rVV10": -0.89, "RPBE": -0.72, "rev-vdW-DF2": -0.65}, {"member": "bare ZrN(100), at 7.2 per nm²", "r²SCAN+rVV10": 0.33, "RPBE": 0.33, "rev-vdW-DF2": 0.33}, {"member": "bare cubic TaN(100), at 7.8 per nm²", "note": "Its own record lists a doubt.", "RPBE": 2.09, "rev-vdW-DF2": 1.95}]}]}